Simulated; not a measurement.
{"property": "segregation of a dopant, solute or vacancy to a planar fault", "host": "Ti", "host_structure": "hcp", "fault": "top of the slip by 1/3[-1 2 -1 0] on (1 0 -1 0)", "guest": "Li on a site of Ti", "series": ["Guests on sites of Ti at the top of the slip by 1/3[-1 2 -1 0] on (1 0 -1 0) in hcp Ti"], "definition": "A negative one means that the fault binds the guest. The crystal has slipped by 0.35 of the vector, where its energy is highest, so a negative one lowers the barrier to slip.", "method": "r²SCAN, with plane waves and PAW, in a fixed periodic cell of 144 sites, in which the faults lie 23 Å apart and the guest 11.0 Å from its images. The learned potential PET-MAD, which knows no charge, relaxed 15 starts, with the guest or its neighbours pushed off each site. r²SCAN relaxed every atom, from each ideal site, keeping each start's symmetry, with each atomic plane's centre held sideways. The plane waves faded out smoothly about a cutoff of 360 eV, with Gaussian smearing of 0.2 eV, and energies are taken to zero width. It was relaxed on 3×3×1 k-points, and its energy is on 6×6×2. The DFT code's search for lower electronic states ran on each final structure, on the coarser mesh, and included magnetic ones. PBEsol and RPBE repeated the main sites as single points on r²SCAN's structures, at 330 and 330 eV. The structures were scaled by 0.989 for PBEsol and 1.011 for RPBE, which brings the pure host to that functional's own volume. There is no spin–orbit coupling, and no vibration or temperature. Neighbours are listed out to 3.51 Å, or to 1.22 times the nearest one's distance if that is more.", "known_errors": "These segregation energies haven't been checked against measurements. Wider or longer cells, or denser k-meshes, moved the energies of ten substitutional solutes in nonmagnetic elemental metals by 0.005 eV (5%) on average, and at most by 0.02. Larger cells weren't tried in compounds. A search with three times the starts and no symmetry changed one of 13 cases drawn at random, none of them an interstitial, by over 0.01 eV. That was Ni in TiN, by 0.06, which can leave its site in several directions. A metal's expansion is an estimate, corrected by the finer mesh's stress and a guessed stiffness, and can differ by 0.05 Å from its relaxed structure's.", "doubts": ["Some of these results are doubtful; see the notes after them."], "segregation_energy_on_the_site_nearest_the_fault's_middle_eV": {"PBEsol": 0.109, "RPBE": 0.072}, "lowest_site_near_the_fault": {"height_ang": -1.85, "segregation_energy_eV": {"PBEsol": -0.107, "RPBE": -0.164}}, "clean_fault_r2SCAN": {"energy_mJ_per_m2": 294, "expansion_along_the_normal_ang": 0.18, "volume_for_each_site_ang3": 17.45}, "perfect_crystal_r2SCAN": {"space_group": "P6_3/mmc (194)", "unstrained_cell_to_which_the_indices_refer": {"a_ang": 2.936, "b_ang": 2.936, "c_ang": 4.639, "alpha": 90.0, "beta": 90.0, "gamma": 120.0}, "bulk_modulus_at_fixed_shape_and_sites_GPa": 117}, "structures_r2SCAN": {"about": "The atoms are those nearest the guest, in Å from it, with z along the fault's normal.", "cell_ang": [[5.872, -9.278, 0.0], [5.872, 9.278, 0.0], [0.44, 0.0, 23.067]], "at_a_height_of_-0.81_ang": ["Li 0.000 0.000 0.000", "Ti 0.535 0.000 2.615", "Ti -1.399 2.335 -1.035", "Ti -1.399 -2.335 -1.035", "Ti -2.942 0.000 -0.011", "Ti 1.553 2.292 -1.003", "Ti 1.553 -2.292 -1.003", "Ti -1.384 0.000 -2.642", "Ti 1.533 0.000 -2.628", "Ti -0.966 2.400 1.678", "Ti -0.966 -2.400 1.678", "Ti 3.112 0.000 0.145", "Ti 2.018 2.359 1.699", "Ti 2.018 -2.359 1.699", "Ti -2.433 0.000 2.667", "Ti 0.070 2.334 -3.496", "Ti 0.070 -2.334 -3.496", "Ti 3.440 0.000 2.748", "Ti 0.069 4.585 -0.010", "Ti 0.069 -4.585 -0.010", "Ti -3.894 -2.306 1.622", "Ti -3.894 2.306 1.622", "Ti 0.520 2.301 4.225", "Ti 0.520 -2.301 4.225", "Ti -4.340 -2.325 -1.032", "Ti -4.340 2.325 -1.032", "Ti -4.339 0.000 -2.599", "Ti -2.856 -2.317 -3.517", "Ti -2.856 2.317 -3.517", "Ti 0.076 0.000 -5.153"], "at_the_reference": ["Li 0.000 0.000 0.000", "Ti 0.002 -2.308 -1.697", "Ti 0.002 2.308 -1.697", "Ti -1.480 -2.311 0.869", "Ti -1.480 2.311 0.869", "Ti 1.482 -2.312 0.868", "Ti 1.482 2.312 0.868", "Ti 1.436 0.000 2.563", "Ti -1.435 0.000 2.564", "Ti -2.941 0.000 -0.040", "Ti -1.501 0.000 -2.532", "Ti 2.944 0.000 -0.041", "Ti 1.504 0.000 -2.532", "Ti -2.934 -2.341 -1.689", "Ti -2.934 2.341 -1.689", "Ti 2.936 -2.341 -1.689", "Ti 2.936 2.341 -1.689", "Ti 0.001 -2.343 3.409", "Ti 0.001 2.343 3.409", "Ti 0.002 4.560 -0.007", "Ti 0.002 -4.560 -0.007", "Ti -1.472 -2.317 -4.221", "Ti -1.472 2.317 -4.221", "Ti 1.474 -2.317 -4.220", "Ti 1.474 2.317 -4.220", "Ti -2.927 -2.319 3.406", "Ti -2.927 2.319 3.406", "Ti 2.930 -2.319 3.406", "Ti 2.930 2.319 3.406", "Ti -4.384 0.000 2.521"]}, "notes_on_the_results": {"doubts": ["r²SCAN gave the host's atoms moments of up to 0.63 μB, though it isn't a magnet, and magnetised the fault even without a guest. It tends to overstate metals' magnetism."]}, "run_times": ["r²SCAN relaxation of the perfect crystal, in the DFT code (2 atoms): 17 s on 8 vCPUs (AMD EPYC).", "r²SCAN single points of the perfect crystal, in the DFT code (18 atoms): 259 s on 8 vCPUs (AMD EPYC).", "r²SCAN relaxations and single points along a slip, in the DFT code, 2 runs (18 atoms): 1,032 to 3,156 s each on 16 vCPUs (AMD EPYC).", "a search of a guest's sites and forms on the learned potential PET-MAD (144 atoms): 33 s on 16 vCPUs (AMD EPYC).", "r²SCAN runs of the wide cell without a guest, in the DFT code, 2 runs (144 atoms): 126 to 595 s each on 16 vCPUs (AMD EPYC).", "r²SCAN relaxation and single point of a guest at one site, in the DFT code, 5 runs (144 atoms): 5,704 to 9,438 s each on 32 vCPUs (AMD EPYC, AMD EPYC 9755).", "PBEsol search for the perfect crystal's volume, in the DFT code (2 atoms): 5 s on 8 vCPUs (AMD EPYC).", "PBEsol single points on r²SCAN's structures, in the DFT code, 3 runs (144 atoms): 941 to 1,497 s each on 16 vCPUs (Intel Xeon).", "RPBE search for the perfect crystal's volume, in the DFT code (2 atoms): 7 s on 8 vCPUs (AMD EPYC).", "RPBE single points on r²SCAN's structures, in the DFT code, 3 runs (144 atoms): 1,405 to 5,249 s each on 16 vCPUs (AMD EPYC 9755, Intel Xeon, Intel Xeon 6975P-C)."]}